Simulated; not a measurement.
{"series": "Local modes of Al_Si–O_i in silicon, by charge", "what_changes": "the charge", "about": "These values are gathered from the members' own records, and the series may have further members that aren't given here. A pair of members is compared in the methods that have both. The methods disagree on it if two put it in opposite orders, each by more than any stated margin, and it's otherwise too close to tell if one is within that margin. Signs are counted likewise. A percentage is null where the mean size is within the margin. Agreement between methods doesn't show that they're right.", "quantities": [{"quantity": "the harmonic wavenumber of the highest local vibrational mode of the defect's light atoms and their neighbours, in cm⁻¹", "methods_and_checks": ["Plane-wave PAW DFT in VASP, by finite displacements, in cells of 64 to 224 sites. Each method relaxes the defect itself, on one fixed lattice. A mode counts as local only outside the host's phonon bands, so a defect with none may still vibrate faster than one whose mode lies in a gap between them. Another method's value is for the mode that is highest in r²SCAN, though it may not be that method's own highest. It's r²SCAN's value times their ratio, which may be from a smaller cell or fewer k-points. A small v is a vacancy. For modes of heavier atoms, r²SCAN passed a check against 45 measured lines in semiconductors, with none in an oxide. It found no mode for one. Its harmonic values of the rest were 2.0% off on average and 9% at worst, and its changes between defects in one host were 8% off, with the right sign in 269 of the 270 that were over 3%. HSE06 was about 2% off, and PBEsol and RPBE 3 to 4% too low."], "members": [{"member": "-1", "note": "In r²SCAN it lies 119% above the host's phonon bands. The light atom with the largest share is O (78%), which is nearest to Si at 1.59 Å and Al at 1.69 Å.", "r²SCAN": 1136.0, "HSE06": 1143.0, "PBEsol": 1054.0, "RPBE": 1063.0}, {"member": "+1", "note": "In r²SCAN it lies 27% above the host's phonon bands. The light atom with the largest share is O (64%), which is nearest to Al at 1.79 Å and Si at 1.81 Å.", "r²SCAN": 661.0, "HSE06": 654.0, "PBEsol": 617.0, "RPBE": 620.0}], "agreement": {"margin": 10.0, "all methods": {"on_each_member's_sign": {"agree": 2, "disagree": 0}, "on_each_pair's_order": {"agree": 1, "disagree": 0}}, "HSE06 against r²SCAN": {"on_each_member's_sign": {"agree": 2, "disagree": 0}, "on_each_pair's_order": {"agree": 1, "disagree": 0}, "mean_difference": 0.0, "mean_absolute_difference_as_percent_of_the_mean_size": 0.8, "mean_absolute_difference_in_changes_between_members_as_percent_of_their_mean_size": 2.9}, "PBEsol against r²SCAN": {"on_each_member's_sign": {"agree": 2, "disagree": 0}, "on_each_pair's_order": {"agree": 1, "disagree": 0}, "mean_difference": -63.0, "mean_absolute_difference_as_percent_of_the_mean_size": 7.0, "mean_absolute_difference_in_changes_between_members_as_percent_of_their_mean_size": 8.0}, "RPBE against r²SCAN": {"on_each_member's_sign": {"agree": 2, "disagree": 0}, "on_each_pair's_order": {"agree": 1, "disagree": 0}, "mean_difference": -57.0, "mean_absolute_difference_as_percent_of_the_mean_size": 6.3, "mean_absolute_difference_in_changes_between_members_as_percent_of_their_mean_size": 6.7}}}]}